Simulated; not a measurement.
{"film": "amorphous In–Sn oxide (In:Sn = 1:1)", "atoms_in_a_cell": {"In": 28, "Sn": 28, "O": 98}, "method": "Plane-wave PAW calculations in our DFT code, on periodic amorphous cells of 52 to 72 metal atoms, which a learned potential quenched and r²SCAN relaxed. The other methods are single points there, and the nuclei are at rest. DD-PBE0 has 1/ε∞ of exact exchange, and HISS is a double range-separated hybrid. DD-RSH-CAM has Thomas and Fermi's range here, counting any filled outer d shells, which isn't fitted to ε(q) as the published method's is. In the gaps that share is 0.252 and that range 1.28 Å⁻¹, while for ε∞ DD-PBE0's share is 1.11 over r²SCAN's ε∞ of the cell. The structures are from the one k-point (¼, ¼, ¼), and the levels and masses from a 2×2×2 mesh that includes Γ. Permittivities are by perturbation theory, with the field on a shifted 2×2×2 mesh in r²SCAN, and at that one k-point in DD-PBE0, which lowered a hybrid's ε∞ by 1% in a cell of InGaZnO₄. The middle of the smooth cutoff is at 540 eV, or 510 in the hybrids and 570 in TASK, and the ageing's trials were at 330.", "film's_making": "The film is modelled by 6 cubic and periodic cells of 154 atoms, with no surface and no hydrogen of their own. They're fully oxidised (In at +3, Sn at +4), so no cation dopes them, and they have no carriers. A learned potential cooled each from a melt, at 30 K/ps from 1,900 to 700 K, at no pressure. Its cations began mixed at random, and cells so small can't show whether they would separate. 1 more of this film's cells was dropped for beginning to crystallise. r²SCAN relaxed the cells to zero pressure, though a cube keeps a shear stress, mostly of 1 to 2 GPa, and aged them: it put a vacancy (neutral, and +2) or a proton at each O, or a hydride beside each metal atom, relaxed, undid that and relaxed again, and kept forms that were over 0.04 eV lower with no O–O or metal–metal bond. A wider search can still find lower ones. A sputtered or ALD film isn't made so, and its structure may differ.", "definitions": "The gap is from the highest filled level to the lowest empty one. The former is a localised tail state, so it isn't a Tauc gap. An edge's zero is the electrostatic potential within 0.5 Å of the O nuclei, less the free atom's, as a mean. It depends on the PAW datasets, so only changes between films in one method mean anything. Those aren't band offsets, since the zero moves with O's neighbours, as a core level does. The mass is the mean of three at the conduction band's minimum, with no carriers. The ions' part is harmonic and at fixed strain, and one soft mode can raise it greatly, so a film's is its cells' median. A metal atom is bonded to each O within 2.65 Å for In and 2.6 Å for Sn. The number of atoms that a state is spread over is the inverse of the sum of their shares' squares. Bragg strength is the mean of the three largest |⟨exp(ik·r)⟩|², and crystal-like atoms are counted by Steinhardt's q₆, each for the more ordered of the cations and the anions. A cell that passed 0.35 or 25% was dropped.", "known_errors": "The following tests are of the same methods in amorphous In–Ga–Zn oxides, and not in this film. In one cell of InGaZnO₄, Γ alone gave gaps within 0.05 eV (1.1%) of this mesh's in r²SCAN, TASK, HSE06, PBE0, DD-RSH-CAM and G₀W₀, and finer meshes raised r²SCAN's ε∞ by 0.4%. G₀W₀'s gap there, at Γ, was 21% wider from HSE06 than from r²SCAN. Before any ageing, eight cells of InGaZnO₄ that were three times as large had mean gaps at Γ 11 ± 4% narrower in r²SCAN and 7 ± 2% in HSE06 than eight of 168 atoms (with standard errors). So the gap isn't converged in size, probably since a larger cell holds a deeper tail state. In r²SCAN those cells were 1.3 ± 0.8% denser, and their mean bonds 0.1 to 0.2% longer. For ten cells drawn at random across the films, r²SCAN in VASP (at 600 eV, with its own PAW datasets) gave gaps at Γ 1.2 to 2.7% narrower than our DFT code's, and pressures of 0.8 to 1.1 GPa, which our DFT code's stiffnesses turn into 0.8 to 1.2% more volume. With harder datasets, at 750 eV and Γ alone, one of them had −0.6 GPa.", "lab_check": "Measured amorphous oxides with Sn, Si or Mg were compared with the nearest of our films, or with a mean of two. Films with W, Al, Hf or any other added cation weren't checked, nor were any masses, edges or permittivities. Four densities, of In–Si and In–Sn oxides, were 7.2% off in r²SCAN (root mean square), and their changes by 60% of the measured ones, which misses our bars of 5 and 50%. In–Si's three were 5 to 9% too high and In–Sn's 4% too low, but they were measured in different ways. With no bar set, ours were 16 and 21% denser than an ALD Sn–Zn oxide and SnO₂ from solution. The peaks of nine In–O, Sn–O and Zn–O bond lengths were 0.8% off (root mean square), within our bar of 2%. Against six measured gaps of oxides with Sn or Mg, HSE06's were 17 to 45% too narrow (31% on average), which misses our bar of 15%, r²SCAN's 63% and TASK's 36%, while DD-RSH-CAM's were on average 18% too wide. HISS's and DD-PBE0's were 12 and 15% off, either way (root mean squares). No method gave the changes from film to film better than guessing none, though the papers' ways of reading a gap differ by about as much as their films do. A measured gap is an extrapolated onset, which leaves out the tail states that set these.", "cell": 4, "structure_in_r²SCAN": {"cube's_side_Å": 12.5843, "positions_Å": ["In 3.260 11.183 5.628", "In 2.042 11.453 9.602", "In 10.745 8.857 3.363", "In 5.426 8.841 5.437", "In 2.109 8.503 8.304", "In 9.738 10.470 7.357", "In 0.669 0.219 3.152", "In 6.378 3.028 7.560", "In 11.947 10.529 0.367", "In 8.674 2.489 4.048", "In 1.414 0.319 12.320", "In 1.113 7.892 2.285", "In 9.697 5.596 10.222", "In 4.364 5.710 7.540", "In 7.403 7.527 8.151", "In 8.612 10.541 1.038", "In 8.115 10.829 9.913", "In 12.039 3.276 11.518", "In 8.985 4.023 0.753", "In 6.035 4.495 10.807", "In 4.513 7.796 1.123", "In 4.306 7.756 10.412", "In 6.580 6.072 4.946", "In 6.825 12.398 6.258", "In 11.534 12.540 9.837", "In 4.915 11.123 11.923", "In 5.928 0.903 10.112", "In 3.408 1.996 1.861", "Sn 10.974 6.918 7.257", "Sn 12.552 9.575 5.843", "Sn 11.746 9.129 9.726", "Sn 3.818 1.213 7.465", "Sn 3.542 5.704 3.839", "Sn 6.023 4.456 2.001", "Sn 9.773 1.257 7.338", "Sn 5.124 2.064 4.588", "Sn 10.516 7.361 0.205", "Sn 9.937 12.005 4.230", "Sn 12.514 3.846 7.745", "Sn 10.474 0.889 0.942", "Sn 7.122 7.976 11.861", "Sn 0.222 0.297 6.752", "Sn 2.766 5.162 0.120", "Sn 6.200 11.347 3.038", "Sn 1.098 6.292 5.709", "Sn 10.146 5.352 3.393", "Sn 7.755 7.782 2.693", "Sn 2.588 3.145 10.167", "Sn 6.609 1.375 1.165", "Sn 0.540 4.077 2.176", "Sn 8.792 4.792 6.949", "Sn 8.929 1.931 10.787", "Sn 2.876 10.710 2.147", "Sn 4.945 10.231 8.359", "Sn 0.241 6.049 10.044", "Sn 1.806 2.876 4.922", "O 3.341 6.981 12.133", "O 6.217 10.458 6.825", "O 1.883 6.883 3.954", "O 2.120 3.375 0.968", "O 6.080 6.580 10.854", "O 10.920 7.166 9.284", "O 1.214 2.043 11.161", "O 10.727 4.866 7.413", "O 1.336 8.197 6.434", "O 2.172 11.450 3.833", "O 6.931 1.917 5.375", "O 10.465 10.262 5.354", "O 3.030 11.903 11.377", "O 0.576 2.305 3.431", "O 0.848 7.894 10.056", "O 3.251 1.880 3.926", "O 10.916 1.389 11.603", "O 11.241 8.968 11.675", "O 11.461 5.967 11.591", "O 8.885 7.064 11.502", "O 9.789 0.877 2.796", "O 9.762 3.558 2.616", "O 9.216 4.428 4.987", "O 8.458 9.309 8.504", "O 11.059 12.184 7.434", "O 6.997 4.521 0.213", "O 0.750 0.353 8.745", "O 0.679 10.084 8.812", "O 11.848 4.236 9.663", "O 10.207 1.527 9.264", "O 5.806 11.319 9.898", "O 10.419 10.716 9.593", "O 11.982 12.512 4.759", "O 12.333 0.107 1.274", "O 3.391 9.634 9.590", "O 7.221 2.810 2.510", "O 0.223 11.561 11.225", "O 3.826 1.716 9.460", "O 6.539 7.331 1.094", "O 2.208 4.273 3.535", "O 7.737 11.729 4.431", "O 3.960 4.077 11.362", "O 4.226 5.591 1.739", "O 3.477 11.856 7.953", "O 5.448 0.758 2.926", "O 7.355 5.700 2.997", "O 1.188 10.131 1.250", "O 11.771 8.212 1.573", "O 11.796 3.139 0.944", "O 5.089 2.829 1.097", "O 8.578 1.838 0.295", "O 3.244 6.814 8.869", "O 6.855 4.691 6.403", "O 4.788 10.443 4.188", "O 5.118 4.149 3.893", "O 9.110 8.465 1.265", "O 11.745 2.117 7.018", "O 4.367 2.869 6.411", "O 11.778 6.947 5.463", "O 1.466 4.791 11.071", "O 7.076 2.729 10.264", "O 0.691 4.232 5.885", "O 5.803 7.108 6.776", "O 0.119 9.201 3.919", "O 0.403 5.992 7.883", "O 11.357 8.955 7.452", "O 3.776 9.422 6.772", "O 5.253 4.338 8.793", "O 7.227 8.081 4.618", "O 9.534 7.245 3.697", "O 7.109 9.689 2.351", "O 1.938 1.351 6.289", "O 9.891 5.819 1.348", "O 8.466 12.218 7.578", "O 5.901 1.034 7.974", "O 3.100 8.687 2.263", "O 5.589 0.580 12.167", "O 10.126 11.626 0.131", "O 2.401 0.228 1.570", "O 1.812 3.478 8.397", "O 9.003 6.875 6.777", "O 4.642 0.271 5.728", "O 3.081 5.612 5.908", "O 7.789 9.851 11.729", "O 5.881 8.600 9.164", "O 4.906 7.087 4.059", "O 4.702 10.983 1.458", "O 1.267 5.881 1.289", "O 8.536 2.862 7.558", "O 9.641 3.794 11.302", "O 9.523 1.073 5.371", "O 10.130 10.702 2.693", "O 8.136 5.541 8.864", "O 1.159 11.100 6.336", "O 7.367 12.164 1.559", "O 12.095 5.240 3.399", "O 7.993 0.201 10.521", "O 5.186 8.995 12.002"], "greatest_shear_stress_from_being_held_cubic_GPa": 1.7}, "network_in_r²SCAN": {"percent_of_atoms_by_their_number_of_bonds": {"In": {"4": 4, "5": 36, "6": 61}, "Sn": {"5": 25, "6": 75}, "O": {"2": 4, "3": 68, "4": 28}}, "bonds'_quartiles_Å": {"In–O": [2.101, 2.148, 2.236], "Sn–O": [2.02, 2.06, 2.123]}, "percent_of_linked_polyhedra_that_share": {"a corner": 71, "an edge": 28, "a face": 1}, "radius_of_a_cell's_widest_void_to_the_nuclei_Å": 2.5, "Bragg_strength": 0.22, "percent_of_crystal-like_atoms": 4, "mean_Bader_charges_e": {"In": 1.96, "Sn": 2.54, "O": -1.29}}, "edge_states_in_HSE06": {"highest_filled": {"atoms_that_it_is_spread_over": 5, "percent_on": {"In": 3, "Sn": 2, "O": 95}}, "lowest_empty": {"atoms_that_it_is_spread_over": 143, "percent_on": {"In": 23, "Sn": 23, "O": 54}}}, "warnings_on_these_values": ["permittivities: soft_polar_mode", "DD-PBE0's ε∞: coarse_field_mesh"], "values": {"gap, in eV": {"r²SCAN": 1.22, "TASK": 2.07, "HSE06": 2.2, "HISS": 3.18, "DD-PBE0": 2.91, "DD-RSH-CAM": 3.65}, "valence edge against a reference at the O atoms, in eV": {"r²SCAN": -10.38, "TASK": -10.9, "HSE06": -11.12, "HISS": -12.17, "DD-PBE0": -11.54, "DD-RSH-CAM": -12.29}, "conduction edge against a reference at the O atoms, in eV": {"r²SCAN": -9.16, "TASK": -8.83, "HSE06": -8.92, "HISS": -8.99, "DD-PBE0": -8.63, "DD-RSH-CAM": -8.64}, "electron's effective mass, in m₀": {"r²SCAN": 0.205, "TASK": 0.25, "HSE06": 0.222}, "optical permittivity ε∞": {"r²SCAN": 4.41, "DD-PBE0": 4.0}, "ions' part of the static permittivity": {"r²SCAN": 12.8}, "density, in g/cm³": {"r²SCAN": 6.75}, "mean In–O bond, in Å": {"r²SCAN": 2.189}, "mean Sn–O bond, in Å": {"r²SCAN": 2.08}, "mean number of bonds of In": {"r²SCAN": 5.57}, "mean number of bonds of Sn": {"r²SCAN": 5.75}, "mean number of bonds of O": {"r²SCAN": 3.23}}, "ageing_in_r²SCAN": {"trials": 735, "distinct_lower_forms_found,_summed_over_their_rounds": 3, "lower_forms_taken": 2, "each_cell's_fall_in_energy_eV": [0.45], "like_trials_afterwards_at_random_sites": 24, "falls_of_over_0.04_eV_in_those": []}, "note_on_the_runs": "A run of the ageing, or of its test, holds up to about 50 relaxations, of which only the longest gives the steps and atoms below. A figure in a warning there is one run's.", "run_times": ["anneals by molecular dynamics, and relaxations with a learned potential, and not DFT, 3 runs (154 atoms): 104 to 937 s each on one shared H100.", "r²SCAN relaxation of the atoms and the volume, in our DFT code, 3 runs (154 atoms): 37 to 48 s each on 16 vCPUs (AMD EPYC).", "rough r²SCAN relaxations that age the cell, in our DFT code, 246 runs (153 to 155 atoms): 159 to 2,136 s each on 8 vCPUs (AMD EPYC, Intel Xeon).", "r²SCAN relaxations of the ageing's lower forms, in our DFT code, 2 runs (154 atoms): 66 to 76 s each on 16 vCPUs (AMD EPYC).", "permittivities by perturbation theory, in r²SCAN and then DD-PBE0, in our DFT code (154 atoms): 73 s on one H100.", "single points in r²SCAN, TASK, HSE06, HISS, DD-PBE0, DD-RSH-CAM, with the search for lower states, in our DFT code (154 atoms): 147 s on one H100.", "effective masses by perturbation theory, in r²SCAN, TASK and HSE06, in our DFT code (154 atoms): 20 s on one H100.", "r²SCAN relaxations that test the cell's ageing, in our DFT code (153 atoms): 1,954 s on 16 vCPUs (Intel Xeon)."]}